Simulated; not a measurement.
{"series": "Adsorption of SiH4 on anatase TiO₂(001)", "what_changes": "how the surface is ended", "about": "These values are gathered from the members' own records, and the series may have further members that aren't given here. A pair of members is compared in the methods that have both. The methods disagree on it if two put it in opposite orders, each by more than any stated margin, and it's otherwise too close to tell if one is within that margin. Signs are counted likewise. A percentage is null where the mean size is within the margin. Agreement between methods doesn't show that they're right.", "quantities": [{"quantity": "adsorption energy, in eV", "methods_and_checks": ["Plane-wave PAW DFT, with one adsorbate in a periodic slab's cell. A learned potential proposed the poses, r²SCAN+rVV10 relaxed the best, and the other functionals took its lowest structure, which they relaxed again on metals and left as it was elsewhere, so another form may be lower in them. Each value is for the lowest structure found in which the adsorbate stays whole, counted from the clean slab and the free adsorbate, and is negative for binding. A member that reacted in every start, or in effect in its lowest structure, is missing. Reactions weren't searched for and no barrier was calculated, so a member with no remark on a lower product may be only metastable too. Members can also differ in their cell, as each one's coverage shows, and unlike surfaces in their slab's thickness and in how fully they're ended."], "members": [{"member": "bare anatase TiO₂(001)", "note": "0.8 per nm²; Si bonded to the surface's O at 1.64 Å; counted from a metastable form of the clean slab; the search also met a lower product of a reaction, at -1.44 eV in r²SCAN+rVV10; its class is unchecked against measurements", "r²SCAN+rVV10": -1.27, "rev-vdW-DF2": -0.92, "RPBE-D3": -0.72, "HSE06-D3": -1.41, "ωB97M-V": -1.14}, {"member": "fluorinated anatase TiO₂(001), with 4.7 terminal F per nm²", "note": "0.8 per nm²; no bond to the surface; its class is unchecked against measurements", "r²SCAN+rVV10": -0.24, "rev-vdW-DF2": -0.19, "RPBE-D3": -0.3, "HSE06-D3": -0.32, "ωB97M-V": -0.27}, {"member": "hydroxylated anatase TiO₂(001), with 4.7 terminal OH per nm²", "note": "0.8 per nm²; no bond to the surface; its class is unchecked against measurements", "r²SCAN+rVV10": -0.26, "rev-vdW-DF2": -0.22, "RPBE-D3": -0.32, "HSE06-D3": -0.35, "ωB97M-V": -0.29}], "agreement": {"margin": 0.05, "all methods": {"on_each_member's_sign": {"agree": 3, "disagree": 0}, "on_each_pair's_order": {"agree": 2, "disagree": 0, "too_close_to_tell": 1}}, "rev-vdW-DF2 against r²SCAN+rVV10": {"on_each_member's_sign": {"agree": 3, "disagree": 0}, "on_each_pair's_order": {"agree": 2, "disagree": 0, "too_close_to_tell": 1}, "mean_difference": 0.147, "mean_absolute_difference_as_percent_of_the_mean_size": 24.9, "mean_absolute_difference_in_changes_between_members_as_percent_of_their_mean_size": 30.1}, "RPBE-D3 against r²SCAN+rVV10": {"on_each_member's_sign": {"agree": 3, "disagree": 0}, "on_each_pair's_order": {"agree": 2, "disagree": 0, "too_close_to_tell": 1}, "mean_difference": 0.143, "mean_absolute_difference_as_percent_of_the_mean_size": 37.9, "mean_absolute_difference_in_changes_between_members_as_percent_of_their_mean_size": 59.2}, "HSE06-D3 against r²SCAN+rVV10": {"on_each_member's_sign": {"agree": 3, "disagree": 0}, "on_each_pair's_order": {"agree": 2, "disagree": 0, "too_close_to_tell": 1}, "mean_difference": -0.103, "mean_absolute_difference_as_percent_of_the_mean_size": 17.5, "mean_absolute_difference_in_changes_between_members_as_percent_of_their_mean_size": 5.8}, "ωB97M-V against r²SCAN+rVV10": {"on_each_member's_sign": {"agree": 3, "disagree": 0}, "on_each_pair's_order": {"agree": 2, "disagree": 0, "too_close_to_tell": 1}, "mean_difference": 0.0233, "mean_absolute_difference_as_percent_of_the_mean_size": 10.7, "mean_absolute_difference_in_changes_between_members_as_percent_of_their_mean_size": 15.5}}}]}